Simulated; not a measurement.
{"film": "amorphous In–Zn oxide (In:Zn = 2:1)", "defect": "one added F", "series": "Added F atoms in amorphous In–Zn oxide (In:Zn = 2:1), from site to site", "method": "Plane-wave PAW DFT in our DFT code, at the one k-point (¼, ¼, ¼) and at the film's own fixed lattice. r²SCAN found the structures, with the middle of a smooth cutoff at 330 eV in the searches and then at 540 eV. HSE06, DD-PBE0 and HISS are single points at those structures, at 510 eV. DD-PBE0 has 1/ε∞ = 0.246 of exact exchange, by the film's calculated ε∞, and HISS is a double range-separated hybrid. An even number of electrons was relaxed without spin, and then tested for a lower magnetic state in r²SCAN, but not in the hybrids. \"HSE06, relaxed\" is no single point, but has each structure converged again in HSE06. At each charge DFT relaxed starting structures about the site. Where a first round of those gave a form of the wanted sort, with an even number of electrons, a learned potential proposed more. The lowest form of that sort was taken, which needn't be the lowest in the cell. Where hops were searched, it then settled, step by step, into any lower minimum that it reaches with its charge kept, either over less than 0.2 eV or, if that minimum is no hop away, by a way no higher than its lowest hop. The film wasn't annealed about it. Only the ion F⁻ was searched, between the film's atoms or in the place of an O that it pushes out. The first starts lay within about 3.5 Å of the chosen O, and were followed wherever they relaxed to. A hop moves the defect by over 1.5 Å, or changes which anions are bonded to each other. It keeps its charge all the way, and in r²SCAN has a barrier back of at least 0.15 eV. Ways on which the charge leaves for a band weren't aimed at, and don't count. A move of under 2.5 Å counts only if the ion both loses a metal and gains one. Changing places with an O was hardly searched. A hop may only cross the void that it's in, and leaving that can take several times as much, so the lowest doesn't show how mobile it is. A hop's barrier is r²SCAN's highest saddle over the start, with no zero-point energy or correction for images. Where it has several, those within 0.1 eV of that one were tested too, and some lower ones, as where its prefactor is large. Its rate adds the waiting time over any of them that lengthens the wait by a quarter or more in some method. An untested one may still be the slowest. A rate is along that one way, and counts no time in any minimum but the start. A hop's end may fall further. A single hop may be undone, so these aren't the activation energies of diffusion. Climbing-image nudged elastic bands (NEBs) ran towards the likeliest neighbouring minima. A saddle was sought at each hump, and any that converged was relaxed down both sides, until saddles, or NEBs with no hump, joined the two ends, or a few rounds had run. The lowest hops found are given, with each sort of end in turn. Rates are from harmonic transition-state theory with quantum modes and no thermal expansion, times Skodje and Truhlar's tunnelling factor for a parabolic barrier. A prefactor is one saddle's rate divided by exp(−barrier/kT), so it includes the zero-point energy, which the barrier leaves out. Every method's rate has r²SCAN's prefactor, in which any other mode within 15 cm⁻¹ of zero counts as 15. The modes are the whole cell's, at the lower cutoff. Structures and charges are r²SCAN's. A way that was still unjoined after a few rounds of NEBs was dropped, unless those put it under every joined hop, in which case more were run. In, Ga and Zn count as bonded to O, F or N within 2.65, 2.35 and 2.5 Å, and to Cl within 0.35 more. Two anions are bonded within 2.1 Å, or 2.3 with Cl. A metal's count of O leaves out an added O₂. Its bond to O is broken or made if it passes that length by 0.15 Å on both sides.", "film's_making": "The film is modelled by 8 cubic, periodic and stoichiometric cells of 168 atoms, with no surface and no hydrogen of their own. A learned potential cooled each from a melt, at 30 K/ps from 1,900 to 700 K, at no pressure. Most compositions were cooled more slowly, but those like this one then tend to crystallise. r²SCAN relaxed the cells to zero pressure, though a cube keeps a shear stress of about 1 GPa, and aged them: it put a vacancy (neutral, and +2) or a proton at each O, or a hydride beside each metal atom, relaxed, undid that and relaxed again, and kept any form that was over 0.04 eV lower with no O–O or metal–metal bond. A wider search can still find lower ones. A sputtered or ALD film isn't made so, and its structure may differ.", "known_errors": "At 14 sites of seven such defects in two compositions, r²SCAN's search was repeated with about twice the starts and paths. Two, of F and Cl in an O's place, found lower starts and hadn't ended. Of the others' 14 lowest barriers, eight stayed within 0.05 eV, and six fell, by 3 to 23%, so a lower hop is often missed. Converged again in cells four times as large, in r²SCAN at the lower cutoff, 13 barriers moved by 0.06 eV (root mean square; 4% of their mean), and one of them by about 20%. Another, which moves 26 atoms, didn't converge there. At the same structures, 94 r²SCAN barriers, none of them O₂'s, differed in VASP by 0.05 eV (root mean square; 4% of their mean), and the oxide ion's by 9%. Against the RPA at the same structures, 131 barriers of F, Cl, N₂ and the oxide ion differed by 8% in r²SCAN, 4% in HSE06, 5% in DD-PBE0 and 14% in HISS (root mean squares, over their mean of 1.3 eV). These defects' prefactors weren't tested, and nor was the harmonic approximation.", "lab_check": "We know of no measured barrier or rate that is surely this defect's, so these values are unchecked.", "cell": {"atoms": "In48 Zn24 O96", "side_Å": 13.01, "film's_density_g/cm³": 6.48}, "site": "cell 7, site 147, an O that was chosen at random, apart from its cell's others", "charges": [{"charge": "−1", "start": {"it_is": "a fluoride ion", "its_anions": [{"atom": "F", "its_metals_(and_how_many_O_each_has)": "Zn at 2.05 Å (3 O), In at 2.25 Å (5 O), Zn at 2.34 Å (4 O)", "Bader_charge_e": -0.8}]}, "search": "21 relaxations at neighbouring places, 26 NEBs and 29 saddles, some of which may be the same", "hops": [{"hop": "F moves to another place", "its_move_Å": 4.69, "its_metals": {"kept": "none", "lost": "InZn2", "gained": "In3"}, "saddles_on_the_way": 2, "film's_change": {"furthest_move": "F by 4.69 Å", "move_over_0.5_Å": "1 F, 2 In and 3 O", "bonds_broken": "3 In–O and 1 Zn–O", "bonds_made": "2 In–O and 2 Zn–O"}, "saddle": {"its_unstable_mode_moves_most": "F", "its_anions": [{"atom": "F", "its_metals_(and_how_many_O_each_has)": "In at 2.15 Å (4 O), In at 2.35 Å (5 O), In at 2.38 Å (5 O)", "Bader_charge_e": -0.82}], "atoms_within_3.5_Å_of_the_moving_F_xyz": "F 0.00 0.00 0.00; In -0.53 0.86 -1.90; In -1.07 1.55 1.41; In 0.45 -2.19 -0.81; O 1.00 1.73 1.56; O -1.44 2.09 -0.56; O -1.39 -2.18 0.36; O 0.23 -0.92 -2.46; O 1.79 -1.81 0.74; In 2.17 0.04 1.69; O -1.49 -0.10 2.77", "imaginary_wavenumber_cm⁻¹": 65}, "end": {"it_is": "a fluoride ion", "its_anions": [{"atom": "F", "its_metals_(and_how_many_O_each_has)": "In at 2.20 Å (5 O), In at 2.24 Å (4 O), In at 2.42 Å (6 O)", "Bader_charge_e": -0.81}]}, "end_over_the_start_eV": {"r²SCAN": 0.83, "HSE06": 0.92, "DD-PBE0": 0.92, "HISS": 1.02, "HSE06, relaxed": 0.91}, "barrier_eV": {"r²SCAN": 1.2, "HSE06": 1.3, "DD-PBE0": 1.29, "HISS": 1.39, "HSE06, relaxed": 1.3}, "barrier's_range_across_methods": {"eV": 0.19, "percent_of_their_mean": 15}, "zero-point_change_eV": -0.01, "rates": {"100 °C": {"prefactor_THz": 11.0, "log10_of_the_rate_per_second": {"r²SCAN": -3.2, "HSE06": -4.5, "DD-PBE0": -4.4, "HISS": -5.7, "HSE06, relaxed": -4.5}, "range_in_decades": 2.6}, "250 °C": {"prefactor_THz": 11.0, "log10_of_the_rate_per_second": {"r²SCAN": 1.5, "HSE06": 0.6, "DD-PBE0": 0.6, "HISS": -0.3, "HSE06, relaxed": 0.6}, "range_in_decades": 1.8}, "400 °C": {"prefactor_THz": 11.0, "log10_of_the_rate_per_second": {"r²SCAN": 4.1, "HSE06": 3.3, "DD-PBE0": 3.4, "HISS": 2.6, "HSE06, relaxed": 3.4}, "range_in_decades": 1.4}}}, {"hop": "F moves to another place", "its_move_Å": 3.45, "its_metals": {"kept": "none", "lost": "InZn2", "gained": "In2Zn"}, "saddles_on_the_way": 4, "film's_change": {"furthest_move": "F by 3.45 Å", "move_over_0.5_Å": "1 F, 4 O, 1 In and 1 Zn", "bonds_broken": "3 In–O and 1 Zn–O", "bonds_made": "3 In–O and 1 Zn–O"}, "saddle": {"its_unstable_mode_moves_most": "F", "its_anions": [{"atom": "F", "its_metals_(and_how_many_O_each_has)": "In at 2.19 Å (4 O), In at 2.21 Å (4 O), Zn at 2.44 Å (4 O)", "Bader_charge_e": -0.8}], "atoms_within_3.5_Å_of_the_moving_F_xyz": "F 0.00 0.00 0.00; In -1.61 -1.31 -0.69; In 0.83 0.79 1.89; Zn -1.28 1.86 -0.93; O 2.39 0.57 0.57; O -1.39 -1.66 1.39; O -1.58 0.26 -2.11; O 0.48 1.98 -1.86; O -1.72 2.25 0.82; In 0.60 0.15 -2.90; O 0.79 -1.85 -2.52; Zn 2.90 -1.40 0.31; In 2.39 2.07 -0.95; In 0.23 -2.60 2.21; O 1.19 -0.88 3.14", "imaginary_wavenumber_cm⁻¹": 36}, "end": {"it_is": "a fluoride ion", "its_anions": [{"atom": "F", "its_metals_(and_how_many_O_each_has)": "Zn at 2.06 Å (4 O), In at 2.14 Å (4 O), In at 2.37 Å (4 O)", "Bader_charge_e": -0.8}]}, "end_over_the_start_eV": {"r²SCAN": 1.02, "HSE06": 0.99, "DD-PBE0": 1.0, "HISS": 0.96, "HSE06, relaxed": 0.99}, "barrier_eV": {"r²SCAN": 1.25, "HSE06": 1.16, "DD-PBE0": 1.17, "HISS": 1.04, "HSE06, relaxed": 1.16}, "barrier's_range_across_methods": {"eV": 0.2, "percent_of_their_mean": 18}, "zero-point_change_eV": 0.06, "other_saddles_that_slow_it": [{"over_r²SCAN's_highest_eV": {"r²SCAN": -0.02, "HSE06": 0.03, "DD-PBE0": 0.03, "HISS": 0.09}, "imaginary_wavenumber_cm⁻¹": 101, "zero-point_change_eV": 0.03, "prefactor_THz": {"100 °C": 1.0, "250 °C": 1.2, "400 °C": 1.3}}], "rates": {"100 °C": {"prefactor_THz": 0.24, "log10_of_the_rate_per_second": {"r²SCAN": -5.5, "HSE06": -4.4, "DD-PBE0": -4.6, "HISS": -3.4, "HSE06, relaxed": -4.5}, "range_in_decades": 2.1}, "250 °C": {"prefactor_THz": 0.32, "log10_of_the_rate_per_second": {"r²SCAN": -0.6, "HSE06": 0.2, "DD-PBE0": 0.1, "HISS": 1.0, "HSE06, relaxed": 0.1}, "range_in_decades": 1.6}, "400 °C": {"prefactor_THz": 0.36, "log10_of_the_rate_per_second": {"r²SCAN": 2.1, "HSE06": 2.7, "DD-PBE0": 2.7, "HISS": 3.4, "HSE06, relaxed": 2.7}, "range_in_decades": 1.2}}, "notes": ["Its rates count the other saddle given too, while the barrier and the prefactor beside them are those of r²SCAN's highest alone. A height over it is from single points at both saddles, as the search left them, with spin tested only at a narrow gap. Relaxed HSE06 takes HSE06's."]}], "barriers_of_the_other_hops_that_were_found,_in_r²SCAN_at_the_lower_cutoff_eV": [1.61, 1.64, 1.84, 1.91]}], "note_on_the_runs": "A run of rough relaxations has up to four, with the time of all and the steps of the longest.", "run_times": ["rough r²SCAN relaxations of a search, in our DFT code, 6 runs (169 atoms): 332 to 758 s each on 4 vCPUs (AMD EPYC, AMD EPYC 9755, Intel Xeon).", "rough r²SCAN bands, with their saddles and descents, in our DFT code, 26 runs (169 atoms): 206 to 6,297 s each on 4 vCPUs (AMD EPYC, AMD EPYC 9755, Intel Xeon).", "r²SCAN saddle search and single point, in our DFT code, 2 runs (169 atoms): 356 to 414 s each on 8 vCPUs (AMD EPYC 9755).", "single points in HSE06, DD-PBE0, HISS, with the search for lower states, in our DFT code, 4 runs (169 atoms): 39 to 40 s each on one H100.", "HSE06 saddle search and single point, in our DFT code, 2 runs (169 atoms): 29 to 37 s each on one H100.", "r²SCAN relaxation and single point, in our DFT code, 2 runs (169 atoms): 218 to 291 s each on 8 vCPUs (AMD EPYC 9755).", "HSE06 relaxation and single point, in our DFT code, 2 runs (169 atoms): 22 s each on one H100.", "the whole cell's rough r²SCAN force constants, by finite differences, in our DFT code, 4 runs (169 atoms): 189 to 219 s each on one H100.", "single points in r²SCAN, HSE06, DD-PBE0, HISS, with the search for lower states, in our DFT code, 2 runs (169 atoms): 41 to 63 s each on one H100."]}